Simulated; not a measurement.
{"material": "amorphous Y₄₃Al₃₅Si₁₂La₁₀ oxide", "family": "silicate, aluminate and oxynitride glasses", "design": {"Al": 35, "Mg": 0, "Sr": 0, "La": 10, "Y": 43, "Sc": 0, "Ta": 0, "Ti": 0, "nitrogen": 0}, "nominal_atomic_percent": {"Y": 16.8, "Al": 13.67, "Si": 4.69, "La": 3.91, "O": 60.94}, "method": "One small cell of this glass, which a learned potential quenched from the melt. r²SCAN in the DFT code relaxed the atoms without spin, in a cell whose volume the potential had set, and HSE06 was run on the result. A gap lies between a cell's highest filled and lowest empty levels at Γ, so tail and defect states count. The formation energy is from the elements' crystals and O₂ and N₂ molecules, with no correction. The quench is many orders of magnitude faster than any real melt's, and the glass has no hydrogen or pores, so a deposited film may be denser or lighter. This composition may crystallise or unmix when it is really melted.", "check_against_measurements": "None of these values has been checked against measurements.", "atoms_in_the_cell": {"Al": 11, "La": 4, "O": 48, "Si": 3, "Y": 13}, "shows_crystalline_order": false, "formation_energy_ev_per_atom": -3.456, "r2scan_gap_ev": 4.118, "hse06_gap_ev": 5.12, "relaxation": {"converged": true, "steps": 7, "energy_change_ev": -0.07, "largest_force_left_ev_per_angstrom": 0.047}, "structure_from_the_learned_potential": {"cubic_cell_side_angstrom": 10.231, "positions_angstrom": {"Al": [[4.7, 9.728, 4.174], [5.049, 2.867, 9.158], [9.118, 8.323, 6.691], [4.449, 4.846, 6.151], [8.776, 8.797, 9.402], [0.334, 0.296, 7.015], [9.146, 6.088, 4.965], [5.572, 2.111, 6.249], [8.368, 2.204, 2.664], [3.683, 0.25, 6.808], [3.365, 6.915, 2.671]], "La": [[4.768, 3.252, 2.401], [2.451, 7.508, 5.826], [2.079, 8.97, 9.468], [2.001, 3.044, 7.233]], "O": [[7.011, 2.654, 7.072], [7.563, 8.419, 5.777], [2.011, 0.529, 7.506], [8.223, 1.808, 4.351], [1.55, 0.616, 0.823], [4.314, 0.648, 2.84], [10.073, 1.833, 2.181], [0.788, 5.004, 1.785], [9.325, 0.145, 0.022], [6.728, 3.771, 9.571], [8.703, 7.159, 3.599], [4.702, 4.382, 7.898], [4.189, 7.946, 3.896], [5.806, 6.644, 9.366], [3.041, 9.948, 5.142], [1.404, 2.419, 5.107], [2.504, 2.823, 2.567], [10.155, 6.94, 6.192], [7.604, 5.389, 5.483], [5.997, 6.572, 1.886], [8.035, 5.727, 0.403], [9.982, 4.638, 4.546], [10.119, 9.124, 8.038], [4.947, 3.402, 5.212], [7.444, 3.59, 2.008], [4.04, 9.033, 7.753], [1.589, 4.439, 9.089], [4.311, 1.864, 7.591], [7.394, 8.338, 0.437], [9.815, 1.806, 7.43], [10.169, 7.721, 10.177], [5.333, 0.395, 5.745], [8.267, 7.348, 8.132], [7.538, 9.845, 8.435], [9.155, 3.222, 0.07], [2.159, 6.979, 8.255], [9.081, 4.555, 7.679], [5.255, 6.436, 6.211], [1.764, 6.913, 3.56], [6.307, 9.16, 3.477], [9.966, 9.675, 5.604], [3.948, 3.623, 0.141], [7.687, 0.739, 2.042], [2.717, 5.062, 5.903], [5.756, 1.449, 10.054], [3.858, 5.252, 3.045], [0.007, 9.494, 2.525], [3.057, 7.291, 0.938]], "Si": [[10.229, 0.386, 1.332], [7.867, 4.086, 0.494], [6.74, 6.832, 0.495]], "Y": [[7.018, 5.237, 7.687], [8.367, 9.728, 4.005], [1.767, 4.49, 3.833], [6.158, 8.466, 7.535], [5.998, 10.079, 1.321], [1.217, 3.243, 0.739], [8.922, 3.187, 5.864], [1.964, 0.977, 3.549], [8.033, 1.68, 8.888], [3.544, 5.696, 9.537], [0.096, 7.048, 2.063], [0.077, 6.094, 8.528], [6.362, 6.964, 4.139]]}}, "structure_relaxed_by_dft": {"cubic_cell_side_angstrom": 10.231, "positions_angstrom": {"Al": [[4.698, 9.737, 4.178], [5.049, 2.87, 9.155], [9.119, 8.33, 6.687], [4.453, 4.847, 6.152], [8.793, 8.787, 9.423], [0.322, 0.294, 7.033], [9.132, 6.08, 4.98], [5.567, 2.102, 6.251], [8.363, 2.206, 2.645], [3.68, 0.245, 6.812], [3.367, 6.908, 2.658]], "La": [[4.762, 3.254, 2.384], [2.481, 7.506, 5.809], [2.073, 8.968, 9.462], [2.005, 3.032, 7.22]], "O": [[7.008, 2.622, 7.084], [7.556, 8.409, 5.777], [2.004, 0.518, 7.504], [8.235, 1.813, 4.332], [1.582, 0.566, 0.882], [4.305, 0.652, 2.844], [10.065, 1.832, 2.167], [0.769, 4.989, 1.803], [9.355, 0.155, 0.02], [6.729, 3.767, 9.587], [8.698, 7.153, 3.612], [4.719, 4.385, 7.899], [4.18, 7.947, 3.889], [5.816, 6.665, 9.373], [3.042, 9.948, 5.144], [1.417, 2.415, 5.086], [2.498, 2.828, 2.544], [10.151, 6.945, 6.189], [7.581, 5.395, 5.486], [5.985, 6.585, 1.878], [8.038, 5.733, 0.408], [9.982, 4.632, 4.593], [10.133, 9.105, 8.041], [4.957, 3.402, 5.22], [7.445, 3.602, 2.007], [4.052, 9.038, 7.756], [1.59, 4.437, 9.083], [4.285, 1.864, 7.571], [7.422, 8.333, 0.454], [9.831, 1.82, 7.452], [10.192, 7.712, 10.183], [5.331, 0.384, 5.758], [8.272, 7.345, 8.121], [7.559, 9.844, 8.446], [9.16, 3.236, 0.068], [2.191, 6.978, 8.243], [9.075, 4.56, 7.672], [5.201, 6.465, 6.188], [1.763, 6.903, 3.548], [6.3, 9.171, 3.482], [9.923, 9.694, 5.626], [3.938, 3.625, 0.135], [7.648, 0.757, 2.031], [2.715, 5.039, 5.906], [5.716, 1.425, 10.025], [3.861, 5.244, 3.047], [10.207, 9.486, 2.524], [3.075, 7.312, 0.931]], "Si": [[0.02, 0.381, 1.342], [7.87, 4.095, 0.499], [6.754, 6.839, 0.501]], "Y": [[7.05, 5.264, 7.702], [8.357, 9.736, 4.003], [1.765, 4.472, 3.842], [6.171, 8.487, 7.524], [5.983, 10.057, 1.324], [1.206, 3.264, 0.73], [8.917, 3.185, 5.865], [1.992, 0.975, 3.524], [8.029, 1.687, 8.907], [3.56, 5.705, 9.521], [0.066, 7.04, 2.074], [0.096, 6.103, 8.494], [6.354, 6.972, 4.131]]}}, "run_times": ["a learned potential's quench at 7 K/ps in LAMMPS, 4 melts to a run, 4 runs (399 to 402 atoms): 4,035 to 4,088 s each on 4 vCPUs (AMD EPYC).", "a learned potential's quench of 6 small cells in LAMMPS (82 atoms): 194 s on 4 vCPUs (AMD EPYC).", "r²SCAN relaxation, 6 runs (79 to 82 atoms): 37 to 96 s each on 16 vCPUs (AMD EPYC).", "r²SCAN single point, 6 runs (79 to 82 atoms): 10 to 28 s each on 16 vCPUs (AMD EPYC, Intel Xeon).", "HSE06 single point, 6 runs (79 to 82 atoms): 23 to 27 s each on 16 vCPUs (AMD EPYC, Intel Xeon)."]}